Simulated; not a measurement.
{"series": "Selective deposition: Ru(EtCp)₂ [bis(ethylcyclopentadienyl)ruthenium] on a layer of BuCCH [1-hexyne] on each surface", "what_changes": "the surface", "about": "These values are gathered from the members' own records, and the series may have further members that aren't given here. A pair of members is compared in the methods that have both. The methods disagree on it if two put it in opposite orders, each by more than any stated margin, and it's otherwise too close to tell if one is within that margin. Signs are counted likewise. A percentage is null where the mean size is within the margin. Agreement between methods doesn't show that they're right.", "quantities": [{"quantity": "the whole precursor's adsorption energy on the full layer, in eV", "methods_and_checks": ["Plane-wave PAW DFT on slabs in the DFT code. Learned potentials proposed the structures, r²SCAN+rVV10 converged them, and any other method is a single point on those. Energies have no zero-point terms. Each member has the fastest of its searched reactions, by transition-state theory at 250 °C and 10 Pa, so the sort can change along the series. A product can fall back until its by-product leaves, or until a further step uses it up, which is assumed to take a second. An H atom that splits off an arriving molecule on a metal is assumed not to return. The layer is one packing in a small periodic cell, on an ideal slab, and a missing molecule repeats in every cell. A real layer has a range of gaps, and boundaries and dirt, and can spread aside to make room. A co-reactant can also change it, as by hydrolysing a silane's remaining ligands. So these numbers don't say whether a real film grows. No barrier in a layer has been checked against a measurement. Forty cases on layers were searched again, from another seed and with twice the effort. In r²SCAN+rVV10, 76 bound states moved by 0.06 eV on average (5% of the binding), and three were lower by 0.2 to 0.9 eV. 126 reactions' tops moved by 0.15 eV (13% of their mean distance from the gas's level): 12 were lower by 0.2 to 1.3 eV, and 14 higher by 0.2 to 1.0. So the fastest rate at 250 °C moved over a hundredfold on 17 of 75 faces. Both searches share their potentials and their rules for sites, and can miss the same path. These are calculated steps on ideal slabs, and no forecast of whether or where a film grows, even where the methods agree. A rule that we built on such steps called 22 of 50 published cases of selective deposition rightly (44%), where always saying “no selectivity” gets 25."], "members": [{"member": "bare Cu(111)", "r²SCAN+rVV10": -0.41, "rev-vdW-DF2": -0.36, "optB88-vdW": -0.57}, {"member": "bare Ru(0001)", "r²SCAN+rVV10": -0.6, "rev-vdW-DF2": -0.53, "optB88-vdW": -0.79}, {"member": "bare TiN(100)", "r²SCAN+rVV10": -0.54, "rev-vdW-DF2": -0.49, "optB88-vdW": -0.72}], "agreement": {"margin": 0.1, "all methods": {"on_each_member's_sign": {"agree": 3, "disagree": 0}, "on_each_pair's_order": {"agree": 2, "disagree": 0, "too_close_to_tell": 1}}, "rev-vdW-DF2 against r²SCAN+rVV10": {"on_each_member's_sign": {"agree": 3, "disagree": 0}, "on_each_pair's_order": {"agree": 2, "disagree": 0, "too_close_to_tell": 1}, "mean_difference": 0.0567, "mean_absolute_difference_as_percent_of_the_mean_size": 11.0, "mean_absolute_difference_in_changes_between_members_as_percent_of_their_mean_size": 10.5}, "optB88-vdW against r²SCAN+rVV10": {"on_each_member's_sign": {"agree": 3, "disagree": 0}, "on_each_pair's_order": {"agree": 2, "disagree": 0, "too_close_to_tell": 1}, "mean_difference": -0.177, "mean_absolute_difference_as_percent_of_the_mean_size": 34.2, "mean_absolute_difference_in_changes_between_members_as_percent_of_their_mean_size": 15.8}}}, {"quantity": "the energy of the fastest reaction's top on the full layer, from the reactants, in eV", "methods_and_checks": ["Plane-wave PAW DFT on slabs in the DFT code. Learned potentials proposed the structures, r²SCAN+rVV10 converged them, and any other method is a single point on those. Energies have no zero-point terms. Each member has the fastest of its searched reactions, by transition-state theory at 250 °C and 10 Pa, so the sort can change along the series. A product can fall back until its by-product leaves, or until a further step uses it up, which is assumed to take a second. An H atom that splits off an arriving molecule on a metal is assumed not to return. The layer is one packing in a small periodic cell, on an ideal slab, and a missing molecule repeats in every cell. A real layer has a range of gaps, and boundaries and dirt, and can spread aside to make room. A co-reactant can also change it, as by hydrolysing a silane's remaining ligands. So these numbers don't say whether a real film grows. No barrier in a layer has been checked against a measurement. Forty cases on layers were searched again, from another seed and with twice the effort. In r²SCAN+rVV10, 76 bound states moved by 0.06 eV on average (5% of the binding), and three were lower by 0.2 to 0.9 eV. 126 reactions' tops moved by 0.15 eV (13% of their mean distance from the gas's level): 12 were lower by 0.2 to 1.3 eV, and 14 higher by 0.2 to 1.0. So the fastest rate at 250 °C moved over a hundredfold on 17 of 75 faces. Both searches share their potentials and their rules for sites, and can miss the same path. These are calculated steps on ideal slabs, and no forecast of whether or where a film grows, even where the methods agree. A rule that we built on such steps called 22 of 50 published cases of selective deposition rightly (44%), where always saying “no selectivity” gets 25."], "members": [{"member": "bare Cu(111)", "note": "Ru(EtCp)₂ → C₁₄H₁₇Ru* + H*, by C–H scission. Its top is a constrained structure, and no saddle.", "r²SCAN+rVV10": 3.95, "rev-vdW-DF2": 4.15, "optB88-vdW": 3.9}, {"member": "bare Ru(0001)", "note": "Ru(EtCp)₂ → C₁₄H₁₇Ru* + H*, by C–H scission. Its top is a constrained structure, and no saddle.", "r²SCAN+rVV10": 5.06, "rev-vdW-DF2": 5.18, "optB88-vdW": 4.65}, {"member": "bare TiN(100)", "note": "No attack on the inhibitor was searched, since none of the usual sorts suits it and this precursor. The clean face's reaction Ru(EtCp)₂ → Ru(EtCp)* + EtCp* wasn't searched here. The clean face's reaction Ru(EtCp)₂ → C₁₄H₁₇Ru* + H*, by C–H scission, with the H going to the face's N wasn't searched here. The products of scission of one of its C–H bonds on the face's metal atoms didn't keep their bonds as DFT relaxed them."}], "agreement": {"margin": 0.1, "all methods": {"on_each_member's_sign": {"agree": 2, "disagree": 0}, "on_each_pair's_order": {"agree": 1, "disagree": 0}}, "rev-vdW-DF2 against r²SCAN+rVV10": {"on_each_member's_sign": {"agree": 2, "disagree": 0}, "on_each_pair's_order": {"agree": 1, "disagree": 0}, "mean_difference": 0.16, "mean_absolute_difference_as_percent_of_the_mean_size": 3.6, "mean_absolute_difference_in_changes_between_members_as_percent_of_their_mean_size": 7.2}, "optB88-vdW against r²SCAN+rVV10": {"on_each_member's_sign": {"agree": 2, "disagree": 0}, "on_each_pair's_order": {"agree": 1, "disagree": 0}, "mean_difference": -0.23, "mean_absolute_difference_as_percent_of_the_mean_size": 5.1, "mean_absolute_difference_in_changes_between_members_as_percent_of_their_mean_size": 32.4}}}, {"quantity": "the whole precursor's adsorption energy on the layer with one molecule missing, in eV", "methods_and_checks": ["Plane-wave PAW DFT on slabs in the DFT code. Learned potentials proposed the structures, r²SCAN+rVV10 converged them, and any other method is a single point on those. Energies have no zero-point terms. Each member has the fastest of its searched reactions, by transition-state theory at 250 °C and 10 Pa, so the sort can change along the series. A product can fall back until its by-product leaves, or until a further step uses it up, which is assumed to take a second. An H atom that splits off an arriving molecule on a metal is assumed not to return. The layer is one packing in a small periodic cell, on an ideal slab, and a missing molecule repeats in every cell. A real layer has a range of gaps, and boundaries and dirt, and can spread aside to make room. A co-reactant can also change it, as by hydrolysing a silane's remaining ligands. So these numbers don't say whether a real film grows. No barrier in a layer has been checked against a measurement. Forty cases on layers were searched again, from another seed and with twice the effort. In r²SCAN+rVV10, 76 bound states moved by 0.06 eV on average (5% of the binding), and three were lower by 0.2 to 0.9 eV. 126 reactions' tops moved by 0.15 eV (13% of their mean distance from the gas's level): 12 were lower by 0.2 to 1.3 eV, and 14 higher by 0.2 to 1.0. So the fastest rate at 250 °C moved over a hundredfold on 17 of 75 faces. Both searches share their potentials and their rules for sites, and can miss the same path. These are calculated steps on ideal slabs, and no forecast of whether or where a film grows, even where the methods agree. A rule that we built on such steps called 22 of 50 published cases of selective deposition rightly (44%), where always saying “no selectivity” gets 25."], "members": [{"member": "bare Cu(111)", "r²SCAN+rVV10": -0.74, "rev-vdW-DF2": -0.63, "optB88-vdW": -1.0}, {"member": "bare Ru(0001)", "r²SCAN+rVV10": -0.64, "rev-vdW-DF2": -0.55, "optB88-vdW": -0.82}, {"member": "bare TiN(100)", "r²SCAN+rVV10": -0.7, "rev-vdW-DF2": -0.6, "optB88-vdW": -0.89}], "agreement": {"margin": 0.1, "all methods": {"on_each_member's_sign": {"agree": 3, "disagree": 0}, "on_each_pair's_order": {"agree": 0, "disagree": 0, "too_close_to_tell": 3}}, "rev-vdW-DF2 against r²SCAN+rVV10": {"on_each_member's_sign": {"agree": 3, "disagree": 0}, "on_each_pair's_order": {"agree": 0, "disagree": 0, "too_close_to_tell": 3}, "mean_difference": 0.1, "mean_absolute_difference_as_percent_of_the_mean_size": 14.4, "mean_absolute_difference_in_changes_between_members_as_percent_of_their_mean_size": null}, "optB88-vdW against r²SCAN+rVV10": {"on_each_member's_sign": {"agree": 3, "disagree": 0}, "on_each_pair's_order": {"agree": 0, "disagree": 0, "too_close_to_tell": 3}, "mean_difference": -0.21, "mean_absolute_difference_as_percent_of_the_mean_size": 30.3, "mean_absolute_difference_in_changes_between_members_as_percent_of_their_mean_size": null}}}, {"quantity": "the energy of the fastest reaction's top on the layer with one molecule missing, from the reactants, in eV", "methods_and_checks": ["Plane-wave PAW DFT on slabs in the DFT code. Learned potentials proposed the structures, r²SCAN+rVV10 converged them, and any other method is a single point on those. Energies have no zero-point terms. Each member has the fastest of its searched reactions, by transition-state theory at 250 °C and 10 Pa, so the sort can change along the series. A product can fall back until its by-product leaves, or until a further step uses it up, which is assumed to take a second. An H atom that splits off an arriving molecule on a metal is assumed not to return. The layer is one packing in a small periodic cell, on an ideal slab, and a missing molecule repeats in every cell. A real layer has a range of gaps, and boundaries and dirt, and can spread aside to make room. A co-reactant can also change it, as by hydrolysing a silane's remaining ligands. So these numbers don't say whether a real film grows. No barrier in a layer has been checked against a measurement. Forty cases on layers were searched again, from another seed and with twice the effort. In r²SCAN+rVV10, 76 bound states moved by 0.06 eV on average (5% of the binding), and three were lower by 0.2 to 0.9 eV. 126 reactions' tops moved by 0.15 eV (13% of their mean distance from the gas's level): 12 were lower by 0.2 to 1.3 eV, and 14 higher by 0.2 to 1.0. So the fastest rate at 250 °C moved over a hundredfold on 17 of 75 faces. Both searches share their potentials and their rules for sites, and can miss the same path. These are calculated steps on ideal slabs, and no forecast of whether or where a film grows, even where the methods agree. A rule that we built on such steps called 22 of 50 published cases of selective deposition rightly (44%), where always saying “no selectivity” gets 25."], "members": [{"member": "bare Cu(111)", "note": "Ru(EtCp)₂ → C₁₄H₁₇Ru* + H*, by C–H scission. Somewhere on its path inhibitors have moved across the face, with no barrier calculated for that.", "r²SCAN+rVV10": 1.66, "rev-vdW-DF2": 2.06, "optB88-vdW": 1.78}, {"member": "bare Ru(0001)", "note": "Ru(EtCp)₂ → C₁₄H₁₇Ru* + H*, by C–H scission.", "r²SCAN+rVV10": 2.01, "rev-vdW-DF2": 2.4, "optB88-vdW": 2.09}, {"member": "bare TiN(100)", "note": "No attack on the inhibitor was searched, since none of the usual sorts suits it and this precursor. The clean face's reaction Ru(EtCp)₂ → Ru(EtCp)* + EtCp* wasn't searched here. The clean face's reaction Ru(EtCp)₂ → C₁₄H₁₇Ru* + H*, by C–H scission, with the H going to the face's N wasn't searched here. The products of scission of one of its C–H bonds on the face's metal atoms didn't keep their bonds as DFT relaxed them."}], "agreement": {"margin": 0.1, "all methods": {"on_each_member's_sign": {"agree": 2, "disagree": 0}, "on_each_pair's_order": {"agree": 1, "disagree": 0}}, "rev-vdW-DF2 against r²SCAN+rVV10": {"on_each_member's_sign": {"agree": 2, "disagree": 0}, "on_each_pair's_order": {"agree": 1, "disagree": 0}, "mean_difference": 0.395, "mean_absolute_difference_as_percent_of_the_mean_size": 21.5, "mean_absolute_difference_in_changes_between_members_as_percent_of_their_mean_size": 2.9}, "optB88-vdW against r²SCAN+rVV10": {"on_each_member's_sign": {"agree": 2, "disagree": 0}, "on_each_pair's_order": {"agree": 1, "disagree": 0}, "mean_difference": 0.1, "mean_absolute_difference_as_percent_of_the_mean_size": 5.4, "mean_absolute_difference_in_changes_between_members_as_percent_of_their_mean_size": 11.4}}}]}